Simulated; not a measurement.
{"formula": "Rb2PbSi2O7", "space_group": "C2/c", "property": "Bader charges", "method": {"name": "r²SCAN, with Bader's analysis of the density", "program": "our DFT code", "known_error": "In our tests on over 100 crystals, our DFT code's and VASP's mean charges of an element differed by 0.01 e in the median, and by about 0.3 e at most, in perchlorates, where our DFT code's match a calculation with all the electrons."}, "notes": ["Sites are numbered by element in the order of the structure's list, and are given only where an element's atoms differ by 0.05 e or more.", "A Bader charge is not an oxidation state: in a salt it's usually smaller, and in an alloy it also counts how the atoms share the space.", "Our own script averages the atoms' charges, and gives any maximum of the density on a bond between two like atoms of a non-metal or metalloid to those atoms.", "The values leave out spin–orbit coupling.", "The remaining notes are on the crystal's structure and ground state.", "The gap in r²SCAN is typically 20 to 30% too narrow, by our tests."], "structure": {"cell": {"a": 9.806, "b": 5.598, "c": 13.123, "beta": 105.83}, "sites": [["Rb", "8f", 0.153, 0.2104, 0.6788], ["Pb", "4c", 0.25, 0.25, 0], ["Si", "8f", 0.0331, 0.2764, 0.3748], ["O", "4e", 0, 0.1851, 0.25], ["O", "8f", 0.1131, 0.4663, 0.8782], ["O", "8f", 0.1254, 0.0703, 0.4462], ["O", "8f", 0.1243, 0.3129, 0.1083]], "relaxed_in": "r²SCAN", "starting_structure": "a guess, made by putting other elements into another crystal's structure, and relaxing or resizing it with learned potentials"}, "values": {"mean_charges_e": {"Rb": 0.86, "Pb": 2.34, "Si": 3.31, "O": -1.53}, "charges_of_unlike_sites_e": {"O1": -1.68, "O2": -1.48, "O3": -1.53, "O4": -1.49}, "mean_basin_volumes_Å3": {"Rb": 22.8, "Pb": 13.3, "Si": 2.9, "O": 15.5}}, "ground_state": {"method": "r²SCAN", "program": "our DFT code", "energy_above_hull_meV_per_atom": 9, "magnetic_order": "none"}, "run_times": {"this_property": ["Our DFT code, r²SCAN single point with Bader charges (24 atoms, 120 k-points): 17 s on 16 vCPUs (Intel Xeon)."]}}